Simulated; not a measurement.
{"formula": "Gd9Bi5O5", "space_group": "P4/n", "property": "orbital make-up of the electronic states", "method": {"name": "r²SCAN, with Löwdin's projections of the states", "program": "our DFT code", "known_error": "In our tests on 61 crystals, our DFT code and VASP agreed within 0.05 eV on a centre and 1 point on a share nine times in ten, but another choice of orbitals often changes a share by 10 to 60% of itself, and typically moves a centre by 0.1 eV, or by 0.3 for an early metal's d and 0.7 for a metal's p."}, "notes": ["Our DFT code projects the states on free atoms' orbitals, made orthogonal by Löwdin's method, and our own script averages over energy, so counts and shares are approximate.", "A shell's centre is the mean energy of the middle 80% of its filled states, over all its element's atoms, and its marks are the means around their 10% and 90% points. Its count includes its share of the bonds, so a formally empty shell has one too.", "What a shell has below the lowest energy that is counted, as in the 2s bands of N, O and F, is left out, so its count can be short.", "r²SCAN puts Gd's filled 4f states about 3 eV too high, and its empty ones too low.", "Energies are from the Fermi level, and states are counted down to −12 eV, or −17 for Bi 6s. A shell may have gaps between its marks, so its centre is a mean and needn't be a level. Weight in a distant band can pull a mark far out, and the centre too.", "Densities of states are of both spins, and are converged to about 5%, except beside narrow peaks and in dips. Those at the Fermi level are averaged over about 0.1 eV, so beside a steep edge they take in its tail.", "The rest of the states lies in shells that aren't named, such as most elements' outer s, or in no orbital, as between the atoms. Most metals' empty p shells aren't projected on, so their neighbours' counts and shares take in part of that weight.", "The d shell of Gd is wide enough to take in part of the neighbours' states, so its weight in the filled states and at the Fermi level can be too high.", "These states are calculated without spin–orbit coupling, which would split Bi 6p and Gd 4f.", "The remaining notes are on the crystal's structure and ground state.", "r²SCAN can choose the wrong magnetic order in a metal."], "caution": "The crystal's structure or ground state is in some doubt; see the notes after the results.", "values": {"filled_shells": {"Gd 5d": {"electrons_per_atom": 1.7, "centre_eV": -3.89, "lower_mark_eV": -8.4, "upper_mark_eV": -1.0}, "Gd 4f": {"electrons_per_atom": 7.1, "centre_eV": -6.25, "lower_mark_eV": -6.5, "upper_mark_eV": -5.8}, "Bi 6s": {"electrons_per_atom": 1.6, "centre_eV": -11.39, "lower_mark_eV": -11.7, "upper_mark_eV": -10.8}, "Bi 6p": {"electrons_per_atom": 3.8, "centre_eV": -2.77, "lower_mark_eV": -4.2, "upper_mark_eV": -1.8}, "O 2p": {"electrons_per_atom": 4.8, "centre_eV": -5.88, "lower_mark_eV": -6.8, "upper_mark_eV": -4.7}}, "states_at_the_fermi_level_per_eV_per_atom": 0.29, "mean_states_per_eV_per_atom_in_ranges_from_the_fermi_level": {"−1.5 to 0 eV": 0.096, "−0.3 to 0 eV": 0.25, "0 to 0.3 eV": 0.45, "0 to 1.5 eV": 2.57}, "shares_at_the_fermi_level_percent": {"Gd 5d": 73, "Gd 4f": 13, "Bi 6p": 6, "O 2p": 2, "the rest": 5}, "states_at_the_fermi_level_per_eV_per_atom_of_its_element": {"Gd 5d": 0.45, "Gd 4f": 0.082, "Bi 6s": 0.005, "Bi 6p": 0.069, "O 2p": 0.022}}, "structure": {"origin_choice": 2, "cell": {"a": 10.086, "c": 9.049}, "sites": [["Gd", "2c", 0.25, 0.25, 0.1768], ["Gd", "8g", 0.0239, 0.1673, 0.5022], ["Gd", "8g", 0.0445, 0.6449, 0.1617], ["Bi", "2c", 0.25, 0.25, 0.8172], ["Bi", "8g", 0.0549, 0.6545, 0.8013], ["O", "2c", 0.25, 0.25, 0.4349], ["O", "8g", 0.0237, 0.6294, 0.414]], "relaxed_in": "r²SCAN", "starting_structure": "a guess, made by putting other elements into another crystal's structure, and relaxing or resizing it with learned potentials"}, "ground_state": {"method": "r²SCAN", "program": "our DFT code", "energy_above_hull_meV_per_atom": 0, "magnetic_order": "antiferromagnetic", "kind_of_order_is_decided_in_this_method": false}, "notes_on_the_results": {"notes": ["Within 1.5 eV of the Fermi level the density of states, per eV and atom and averaged over about 0.1 eV, is highest (9.63) at +0.85 eV. It stays above half of that from +0.73 to +1.03 eV. Within 1.5 eV of the Fermi level it is lowest (0.003) at −0.90 eV.", "The remaining notes are on the crystal's structure and ground state.", "The magnetic order is undecided, since the lowest states are too close to rank with confidence."]}, "run_times": {"this_property": ["Our DFT code, r²SCAN single point with density of states (38 atoms, 4×4×4 k-mesh, 392-point k-mesh for the density of states, spin-polarised): 77 min on 16 vCPUs (AMD EPYC)."]}}